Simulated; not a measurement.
{"formula": "Sr(OH)Br·4H2O", "space_group": "P-1", "property": "Bader charges", "method": {"name": "r²SCAN+rVV10, with Bader's analysis of the density", "program": "our DFT code", "known_error": "In our tests on over 100 crystals, our DFT code's and VASP's mean charges of an element differed by 0.01 e in the median, and by about 0.3 e at most, in perchlorates, where our DFT code's match a calculation with all the electrons."}, "notes": ["Sites are numbered by element in the order of the structure's list, and are given only where an element's atoms differ by 0.05 e or more.", "A Bader charge is not an oxidation state: in a salt it's usually smaller, and in an alloy it also counts how the atoms share the space.", "Our own script averages the atoms' charges, and gives any maximum of the density on a bond between two like atoms of a non-metal or metalloid to those atoms.", "The remaining notes are on the crystal's structure and ground state.", "The gap in r²SCAN+rVV10 is typically 20 to 30% too narrow, by our tests."], "structure": {"cell": {"a": 5.933, "b": 7.537, "c": 7.645, "alpha": 89.93, "beta": 72.13, "gamma": 88.46}, "sites": [["Sr", "2i", 0.1732, 0.4586, 0.2162], ["O", "2i", 0.142, 0.6585, 0.9347], ["O", "2i", 0.1765, 0.6608, 0.5021], ["O", "2i", 0.1973, 0.318, 0.6823], ["O", "2i", 0.4578, 0.3343, 0.9056], ["O", "2i", 0.4794, 0.3129, 0.3491], ["H", "2i", 0.1042, 0.7817, 0.972], ["H", "2i", 0.1281, 0.2005, 0.6992], ["H", "2i", 0.1457, 0.7819, 0.4699], ["H", "2i", 0.2928, 0.6648, 0.8279], ["H", "2i", 0.3079, 0.3198, 0.5508], ["H", "2i", 0.3142, 0.6709, 0.5526], ["H", "2i", 0.3641, 0.3265, 0.8179], ["H", "2i", 0.4727, 0.7845, 0.0951], ["H", "2i", 0.4586, 0.1887, 0.3271], ["Br", "2i", 0.1634, 0.0098, 0.2133]], "relaxed_in": "r²SCAN+rVV10", "starting_structure": "a guess, made by putting other elements into another crystal's structure, and relaxing or resizing it with learned potentials"}, "values": {"mean_charges_e": {"Sr": 1.69, "O": -1.28, "H": 0.61, "Br": -0.76}, "charges_of_unlike_sites_e": {"H1": 0.59, "H2": 0.59, "H3": 0.59, "H4": 0.64, "H5": 0.64, "H6": 0.64, "H7": 0.64, "H8": 0.6, "H9": 0.55}, "mean_basin_volumes_Å3": {"Sr": 16.5, "O": 16.4, "H": 2.1, "Br": 40.4}}, "ground_state": {"method": "r²SCAN+rVV10", "program": "our DFT code", "energy_above_hull_meV_per_atom": 0, "magnetic_order": "none"}, "notes_on_the_results": {"notes": ["The basins leave out 3% of the cell, where the density is under 0.001 electrons per bohr³."]}, "run_times": {"this_property": ["Our DFT code, r²SCAN+rVV10 single point with Bader charges (32 atoms, 144 k-points): 24 s on 16 vCPUs (Intel Xeon)."]}}